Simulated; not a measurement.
{"property": "nucleation of a metal on a surface: a small cluster, flat against heaped", "metal": "Ta", "atoms": 6, "substrate": "TiN(111), with a full layer of O in the places of the next N", "series": ["Ta clusters on TiN(111), with a full layer of O in the places of the next N, by the number of atoms", "Clusters of 6 atoms on TiN(111), with a full layer of O in the places of the next N, by the metal", "Clusters of 6 Ta atoms, by the substrate"], "slab": "The slab was cut from the bulk crystal, with 7 atomic layers, of which 4 are Ti. The lowest 3 are held at the bulk's places. A held layer of O covers its back. Its cell has 108 atoms. The full, ordered layer is an idealised ending.", "method": "Plane-wave PAW DFT, with a dipole correction, a 3×3 k-mesh and 0.15 eV of Gaussian smearing, from which the energies are extrapolated to none. r²SCAN+rVV10 (cutoff 570 eV) chose the structures. RPBE (510 eV) and PBEsol (510 eV) relaxed those again wherever they give a value, with no wider search. All are on r²SCAN+rVV10's lattice. In the DFT code each final energy had a search for lower electronic states with collinear spins, which doesn't try every magnetic order. There is no spin–orbit, zero-point or thermal term, and no vibrations were calculated. The free atom is in each method's lowest state, which needn't be the real atom's.", "search": "The learned potentials PET-MAD-S v1.6.0 and PET-OMat-S v1.0.0 (with D3) and a third one relaxed 550 random, grown and altered starts, and any that split or came within 4.3 Å of its periodic image was dropped. r²SCAN+rVV10 at 450 eV on a 2×2 k-mesh shifted off Γ began to relax 26 of their low structures, and went on with 8, of which 4 had the full settings. A potential also chose some of the relaxations' steps, but every structure here ends on DFT's own forces (at most 0.06 eV/Å, or 0.08 in the other relaxed methods).", "definitions": "A cluster is heaped if an atom sits on top of others, or stands over 1.2 Å above one and clearly further from the slab, so an upright one counts. Any other is called flat, and can be tilted, puckered or even three-dimensional. Either may be a saddle. One under which a bond of the slab has parted counts apart, as reacted. Reactions, alloying and defects weren't searched for. But for their difference, the energies are of the lower of flat and heaped, and a positive binding is a gain.", "known_errors": "This method missed our own marks against measurements. In r²SCAN+rVV10, dimers' binding on metals had a median error of 47% (0.09 eV; always guessing the measured median gives 34%), too strong in 6 of 14, with the right sign in 10 of 11 changes over 0.1 eV. Lone atoms' binding, nearly all on metals, had a median error of 26% (0.53 eV; always guessing the measured median gives 15%), too strong in 21 of 26, with the right sign in 48 of 62 changes over 0.1 eV. Whether the flat cluster of six is the lower gave the observed wetting in 50 of 59 pairs, and wrongly said 'wets' in 9 and 'does not wet' in 0, while guessing that metals alone are wetted gets 50. No nitride, silica or passivated face was among these. A search of twice the effort from another seed, on 25 random pairs of this sort, ended over 0.1 eV lower for 8 of 129 structures and as much higher for 1 (by at most 1.2 eV, or 11% of that one's binding against free atoms). It found 6 forms that the first hadn't, and missed 3. With a denser mesh (and a metal one layer thicker) or a wider sheet, the binding per atom of 12 clusters of four against free atoms moved by at most 0.09 eV (2%). Heaped less flat moved by at most 0.11 eV (10% of its mean size), but for one case whose new search missed the lowest heap, by 2.0 eV.", "doubts": ["Some of these results are doubtful; see the notes after them."], "energies_eV": {"heaped less flat, for the whole cluster (positive if flat is lower)": {"r²SCAN+rVV10": -1.73, "RPBE": -1.96, "PBEsol": -2.61}, "binding per atom, against lone adatoms": {"r²SCAN+rVV10": 0.29, "RPBE": 0.17, "PBEsol": 0.11}, "binding of the last atom, against a lone adatom": {"r²SCAN+rVV10": 1.15, "RPBE": 1.05, "PBEsol": 1.22}, "energy per atom over the bulk metal": {"r²SCAN+rVV10": 2.18, "RPBE": 2.02, "PBEsol": 2.05}, "binding per atom, against free atoms": {"r²SCAN+rVV10": 6.12, "RPBE": 5.45, "PBEsol": 6.89}, "binding against two clusters, of 3 and 3 atoms": {"r²SCAN+rVV10": 3.49, "RPBE": 3.24, "PBEsol": 4.16}}, "agreement_on_the_sign": {"heaped less flat, for the whole cluster (positive if flat is lower)": "all 3 methods agree", "binding per atom, against lone adatoms": "all 3 methods agree"}, "reacted_over_the_lowest_intact_in_r²SCAN+rVV10_eV": -2.52, "structures_in_r²SCAN+rVV10": {"surface_cell_ang": [[10.35, 0.0], [-5.17, 8.96]], "flat": {"shape": "planar", "raised_atoms": 0, "distances_between_neighbours_ang": [2.46, 2.47, 2.62, 2.62, 2.63, 2.69, 2.72, 2.74, 2.75], "each_atom's_nearest_in_the_slab_ang": ["O 2.00", "O 2.00", "O 1.99", "O 1.96", "O 2.01", "O 1.96"], "heights_over_the_clean_slab's_highest_atom_but_H_ang": [2.1, 2.0, 2.09, 2.11, 2.1, 2.12], "largest_move_of_a_slab_atom_but_H_ang": 0.21, "bader_charge_e": 3.17, "atoms'_Hirshfeld_moments_muB": [0.0, -0.2, 0.2, 0.2, 0.0, 0.3], "moment_of_the_cell_muB": 0.4, "work_function_eV": 3.54, "binding_within_the_cluster_lifted_off_and_frozen_eV": 22.68, "binding_of_that_frozen_cluster_to_the_slab_eV": 12.32, "distance_to_its_periodic_image_ang": 5.3, "atoms_from_its_middle_ang": ["Ta -1.91 -1.60 0.01", "Ta 0.49 -0.30 -0.09", "Ta -1.77 1.02 0.00", "Ta 0.14 -2.96 0.02", "Ta 0.42 2.46 0.02", "Ta 2.63 1.38 0.03"], "nearest_slab_atoms_ang": ["O 3.01 1.27 -1.89", "O 0.40 -3.24 -1.90", "O -2.20 1.29 -1.93", "O 0.51 -0.28 -2.08", "O -2.24 -1.77 -1.96", "O 0.40 2.80 -1.96", "Ti -1.32 -0.25 -3.06"]}, "heaped": {"shape": "three-dimensional", "raised_atoms": 2, "distances_between_neighbours_ang": [2.5, 2.55, 2.66, 2.71, 2.71, 2.73, 2.73, 2.87, 2.87, 2.89, 3.11, 3.11], "each_atom's_nearest_in_the_slab_ang": ["O 3.62", "O 3.65", "O 1.97, O 1.97, O 2.06", "O 2.07, O 2.08", "O 2.05, O 2.05", "O 2.07, O 2.08"], "heights_over_the_clean_slab's_highest_atom_but_H_ang": [3.57, 3.46, 1.17, 1.58, 1.4, 1.58], "largest_move_of_a_slab_atom_but_H_ang": 0.45, "bader_charge_e": 4.23, "atoms'_Hirshfeld_moments_muB": [0.0, 0.0, 0.0, 0.0, 0.0, 0.0], "moment_of_the_cell_muB": 0.0, "work_function_eV": 3.1, "binding_within_the_cluster_lifted_off_and_frozen_eV": 25.15, "binding_of_that_frozen_cluster_to_the_slab_eV": 11.57, "distance_to_its_periodic_image_ang": 5.2, "atoms_from_its_middle_ang": ["Ta -0.61 -1.05 1.45", "Ta 0.64 1.11 1.33", "Ta 1.32 2.28 -0.96", "Ta 1.21 -0.79 -0.54", "Ta -1.27 -2.21 -0.73", "Ta -1.29 0.65 -0.54"], "nearest_slab_atoms_ang": ["O 2.32 0.88 -1.91", "O -0.40 2.45 -1.91", "O -0.38 -3.62 -1.92", "O -2.95 -2.14 -1.92", "O 2.25 3.89 -1.84", "O -0.08 -0.14 -2.02", "O 2.28 -1.96 -1.89", "O -2.83 0.99 -1.89", "Ti 0.62 1.07 -3.35", "Ti 0.48 -2.03 -3.03", "Ti -2.00 -0.60 -3.03", "Ti 0.52 4.01 -3.14", "Ti 3.22 2.46 -3.14", "Ti -2.11 -3.66 -3.12", "Ti 3.21 -0.51 -3.13", "Ti -2.05 2.52 -3.13"]}, "reacted": {"shape": "three-dimensional", "distances_between_neighbours_ang": [2.51, 2.52, 2.66, 2.7, 2.75, 2.83, 2.93, 2.94, 2.99], "each_atom's_nearest_in_the_slab_ang": ["O 1.99", "O 1.92, O 2.16", "O 1.98, O 1.99, O 2.24", "O 2.08", "O 1.89, O 1.98, O 1.98", "O 1.89, O 2.06"], "heights_over_the_clean_slab's_highest_atom_but_H_ang": [1.92, 1.27, 1.64, 1.22, 1.76, 1.21], "slab_bonds_parted": {"O–Ti": 8}, "largest_move_of_a_slab_atom_but_H_ang": 3.29, "bader_charge_e": 5.47, "atoms'_Hirshfeld_moments_muB": [0.0, 0.0, 0.0, 0.0, 0.0, 0.0], "moment_of_the_cell_muB": 0.0, "work_function_eV": 3.73, "distance_to_its_periodic_image_ang": 4.8, "atoms_from_its_middle_ang": ["Ta 1.41 1.47 0.41", "Ta 0.26 3.61 -0.23", "Ta -1.29 1.08 0.13", "Ta 0.73 -0.85 -0.28", "Ta -1.72 -1.82 0.26", "Ta 0.61 -3.50 -0.29"], "nearest_slab_atoms_ang": ["O -2.26 -0.28 1.21", "O -0.99 -3.61 0.70", "O -1.57 3.02 -0.23", "O -2.96 -1.92 -1.29", "O 2.31 1.17 -1.33", "O 1.95 -4.67 -1.35", "O 2.16 -2.00 -1.26", "O 2.05 4.11 -1.34", "O -3.03 1.11 -1.28", "O -0.36 5.47 -1.34", "Ti 0.48 4.14 -2.72", "Ti 0.44 -1.91 -2.64", "Ti 0.40 -4.90 -2.61", "Ti 0.46 1.15 -2.42", "Ti -2.00 -0.34 -2.36", "Ti -2.09 2.65 -2.29", "Ti 3.06 -0.43 -2.47", "Ti -2.19 -3.42 -2.52", "O -0.40 -6.36 -1.48", "Ti 3.07 -3.34 -2.46"]}}, "lone_adatom": {"binding_against_the_free_atom_eV": {"r²SCAN+rVV10": 5.83, "RPBE": 5.28, "PBEsol": 6.78}, "in_r²SCAN+rVV10": {"each_atom's_nearest_in_the_slab_ang": ["O 1.94, O 1.94, O 1.94"], "heights_over_the_clean_slab's_highest_atom_but_H_ang": [1.0], "largest_move_of_a_slab_atom_but_H_ang": 0.29, "bader_charge_e": 1.64, "atoms'_Hirshfeld_moments_muB": [0.4], "moment_of_the_cell_muB": 0.4, "work_function_eV": 4.44}}, "free_atom's_unpaired_electrons": {"r²SCAN+rVV10": 3.0, "RPBE": 3.0, "PBEsol": 3.0}, "bulk_metal_cohesive_energy_eV": {"r²SCAN+rVV10": 8.3, "RPBE": 7.48, "PBEsol": 8.93}, "clean_slab_in_r²SCAN+rVV10": {"work_function_eV": 5.64}, "other_runs": "Those of the lone adatom, the clean slab and the other references are in this pair's record of two atoms, and each smaller cluster's in its own.", "notes_on_the_results": {"doubts": ["With 4 Ta, a heaped structure that was about 1.1 eV lower on the rough settings didn't keep that form as it was relaxed further. So the heaped one that is left lies high, and the energies that would rest on it are left out.", "With 4, 5 and 6 Ta a learned potential gave a lower structure that came too near its periodic image, such as an endless chain, so a larger cell may hold a lower and longer shape.", "With 2, 3, 4, 5 and 6 Ta a reacted structure lies lower in r²SCAN+rVV10, so the intact ones that the energies use are only metastable."]}, "run_times": ["relaxations with a learned potential, and not DFT, 5 runs (114 atoms): 1 to 25 s each on one shared H100.", "search for a cluster's structures on the learned potential PET-MAD-S v1.6.0 (114 atoms): 691 s on 8 vCPUs (AMD EPYC).", "search for a cluster's structures on the learned potential PET-OMat-S v1.0.0 (114 atoms): 783 s on 8 vCPUs (AMD EPYC).", "r²SCAN+rVV10 points of a first look at a cluster, in the DFT code, 14 runs (114 atoms): 87 to 236 s each on 8 vCPUs (AMD EPYC, AMD EPYC 9755, Intel Xeon).", "r²SCAN+rVV10 points of a first look at a cluster (first steps chosen on PET-OMat-S v1.0.0, corrected to them), in the DFT code, 8 runs (114 atoms): 91 to 356 s each on 8 vCPUs (AMD EPYC, AMD EPYC 9755, Intel Xeon).", "r²SCAN+rVV10 points of a first look at a cluster (first steps chosen on PET-MAD-S v1.6.0, corrected to them), in the DFT code, 4 runs (114 atoms): 131 to 203 s each on 8 vCPUs (AMD EPYC, AMD EPYC 9755).", "r²SCAN+rVV10 points that relax a cluster (first steps chosen on PET-OMat-S v1.0.0, corrected to them), in the DFT code, 2 runs (114 atoms): 224 to 365 s each on 8 vCPUs (Intel Xeon).", "r²SCAN+rVV10 points that relax a cluster (first steps chosen on PET-MAD-S v1.6.0, corrected to them), in the DFT code (114 atoms): 181 s on 8 vCPUs (AMD EPYC).", "r²SCAN+rVV10 points that relax a cluster, in the DFT code (114 atoms): 221 s on 8 vCPUs (AMD EPYC 9755).", "r²SCAN+rVV10 points that relax a cluster, with the search for lower states, in the DFT code, 4 runs (114 atoms): 1,334 to 6,478 s each on 32 vCPUs (AMD EPYC, AMD EPYC 9755, Intel Xeon).", "r²SCAN+rVV10 points that relax a cluster, with the search for lower states (first steps chosen on PET-MAD-S v1.6.0, corrected to them), in the DFT code (114 atoms): 577 s on 32 vCPUs (Intel Xeon).", "RPBE points that relax a cluster, with the search for lower states, in the DFT code, 2 runs (114 atoms): 683 to 1,122 s each on 32 vCPUs (AMD EPYC 9755).", "PBEsol points that relax a cluster, with the search for lower states, in the DFT code, 2 runs (114 atoms): 509 to 1,413 s each on 32 vCPUs (AMD EPYC 9755).", "r²SCAN+rVV10 single points of a cluster lifted off its slab, with the search for lower states, in the DFT code, 2 runs (6 atoms): 582 to 920 s each on 8 vCPUs (AMD EPYC 9755)."]}